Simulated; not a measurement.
{"series": "The wires of Mo3Al (A15) along [100]", "what_changes": "the diameter, and with it the cross-section's shape and any surplus element", "about": "These values are gathered from the members' own records, and the series may have further members that aren't given here. A pair of members is compared in the methods that have both. The methods disagree on it if two put it in opposite orders, each by more than any stated margin, and it's otherwise too close to tell if one is within that margin. Signs are counted likewise. A percentage is null where the mean size is within the margin. Agreement between methods doesn't show that they're right.", "quantities": [{"quantity": "the ballistic conductance per area along [100], in 1/(fΩ m²)", "methods_and_checks": [{"for": ["0.48 nm, of Al2Mo4", "0.56 nm, of Al2Mo6"], "about": "Plane-wave DFT in VASP, for perfect, free-standing cuts through the crystal, relaxed in r²SCAN in their shortest repeat, and scaled to each other method's lattice. PBEsol+SOC has spin–orbit coupling. Sizes are nominal. The ballistic conductance counts the open channels at 300 K, and isn't a resistivity. It hasn't been checked against measurements."}, {"for": ["0.79 nm, of Al4Mo12", "0.97 nm, of Al6Mo18"], "about": "Plane-wave DFT in VASP, for perfect, free-standing cuts through the crystal, relaxed in r²SCAN in their shortest repeat, and scaled to each other method's lattice. Sizes are nominal. The ballistic conductance counts the open channels at 300 K, and isn't a resistivity. It hasn't been checked against measurements."}], "members": [{"member": "0.48 nm, of Al2Mo4", "r²SCAN": 1.68, "PBEsol": 1.7, "RPBE": 1.64, "PBEsol+SOC": 1.7}, {"member": "0.56 nm, of Al2Mo6", "note": "In r²SCAN two starts ended in different states of the spins. ", "r²SCAN": 1.15, "PBEsol": 1.3, "RPBE": 1.3, "PBEsol+SOC": 1.21}, {"member": "0.79 nm, of Al4Mo12", "note": "It has moments in r²SCAN, unlike the bulk in these runs. r²SCAN tends to overestimate a metal's moments, so they may be too large or spurious. In r²SCAN two starts ended in different states of the spins. ", "r²SCAN": 0.794, "PBEsol": 1.1, "RPBE": 0.994}, {"member": "0.97 nm, of Al6Mo18", "note": "It has moments in r²SCAN, unlike the bulk in these runs. r²SCAN tends to overestimate a metal's moments, so they may be too large or spurious. The methods differ by over half on the largest moment, which is part of their spread.", "r²SCAN": 0.472, "PBEsol": 0.664, "RPBE": 0.577}], "agreement": {"margin": 0.02, "all methods": {"on_each_member's_sign": {"agree": 4, "disagree": 0}, "on_each_pair's_order": {"agree": 6, "disagree": 0}}, "PBEsol against r²SCAN": {"on_each_member's_sign": {"agree": 4, "disagree": 0}, "on_each_pair's_order": {"agree": 6, "disagree": 0}, "mean_difference": 0.167, "mean_absolute_difference_as_percent_of_the_mean_size": 16.3, "mean_absolute_difference_in_changes_between_members_as_percent_of_their_mean_size": 22.6}, "RPBE against r²SCAN": {"on_each_member's_sign": {"agree": 4, "disagree": 0}, "on_each_pair's_order": {"agree": 6, "disagree": 0}, "mean_difference": 0.104, "mean_absolute_difference_as_percent_of_the_mean_size": 12.1, "mean_absolute_difference_in_changes_between_members_as_percent_of_their_mean_size": 19.2}, "PBEsol+SOC against r²SCAN": {"on_each_member's_sign": {"agree": 2, "disagree": 0}, "on_each_pair's_order": {"agree": 1, "disagree": 0}, "mean_difference": 0.04, "mean_absolute_difference_as_percent_of_the_mean_size": 2.8, "mean_absolute_difference_in_changes_between_members_as_percent_of_their_mean_size": 7.5}}}, {"quantity": "the excess energy over the bulk and any surplus element, for the nominal surface, in J/m²", "methods_and_checks": [{"for": ["0.48 nm, of Al2Mo4", "0.56 nm, of Al2Mo6"], "about": "Plane-wave DFT in VASP, for perfect, free-standing cuts through the crystal, relaxed in r²SCAN in their shortest repeat, and scaled to each other method's lattice. PBEsol+SOC has spin–orbit coupling. Sizes are nominal. The ballistic conductance counts the open channels at 300 K, and isn't a resistivity. It hasn't been checked against measurements."}, {"for": ["0.79 nm, of Al4Mo12", "0.97 nm, of Al6Mo18"], "about": "Plane-wave DFT in VASP, for perfect, free-standing cuts through the crystal, relaxed in r²SCAN in their shortest repeat, and scaled to each other method's lattice. Sizes are nominal. The ballistic conductance counts the open channels at 300 K, and isn't a resistivity. It hasn't been checked against measurements."}], "members": [{"member": "0.48 nm, of Al2Mo4", "r²SCAN": 2.74, "PBEsol": 2.85, "RPBE": 2.34}, {"member": "0.56 nm, of Al2Mo6", "note": "In r²SCAN two starts ended in different states of the spins. ", "r²SCAN": 2.95, "PBEsol": 3.06, "RPBE": 2.53}, {"member": "0.79 nm, of Al4Mo12", "note": "It has moments in r²SCAN, unlike the bulk in these runs. r²SCAN tends to overestimate a metal's moments, so they may be too large or spurious. In r²SCAN two starts ended in different states of the spins. ", "r²SCAN": 3.16, "PBEsol": 3.28, "RPBE": 2.75}, {"member": "0.97 nm, of Al6Mo18", "note": "It has moments in r²SCAN, unlike the bulk in these runs. r²SCAN tends to overestimate a metal's moments, so they may be too large or spurious. The methods differ by over half on the largest moment, which is part of their spread.", "r²SCAN": 3.17, "PBEsol": 3.3, "RPBE": 2.76}], "agreement": {"margin": 0.03, "all methods": {"on_each_member's_sign": {"agree": 4, "disagree": 0}, "on_each_pair's_order": {"agree": 5, "disagree": 0, "too_close_to_tell": 1}}, "PBEsol against r²SCAN": {"on_each_member's_sign": {"agree": 4, "disagree": 0}, "on_each_pair's_order": {"agree": 5, "disagree": 0, "too_close_to_tell": 1}, "mean_difference": 0.117, "mean_absolute_difference_as_percent_of_the_mean_size": 3.9, "mean_absolute_difference_in_changes_between_members_as_percent_of_their_mean_size": 4.7}, "RPBE against r²SCAN": {"on_each_member's_sign": {"agree": 4, "disagree": 0}, "on_each_pair's_order": {"agree": 5, "disagree": 0, "too_close_to_tell": 1}, "mean_difference": -0.41, "mean_absolute_difference_as_percent_of_the_mean_size": 13.6, "mean_absolute_difference_in_changes_between_members_as_percent_of_their_mean_size": 4.0}}}]}